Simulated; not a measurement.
{"material": "R-3c AlF₃(01-12) on Pca2₁ HfO₂(100)", "family": "junctions of semiconductors and insulators", "design": {"substrate": "HfO2 Pca2_1", "film": "AlF3", "fit": 1}, "method": "One abrupt interface between two stoichiometric slabs in vacuum, at 0 K, with the film strained to the substrate. Indices are on the axes of each space group's standard setting. Each crystal was relaxed beforehand in r²SCAN+rVV10 in VASP. The learned potential PET-MAD ranked its faces and endings, and with D3 chose the arrangement, and but for magnetic metals and some other magnets set the film's thinning and inner displacements and each slab's far face, which DFT holds as they are. r²SCAN+rVV10 in our DFT code (PAW, 480 eV, dipole correction) relaxed up to 6 Å on each side of the interface, and the same atoms of each slab alone, for up to three pairs of endings. The values are those of the pair with the highest work of separation less the cost of its two cuts, which is the potential's less what the bare slabs gain in DFT. Band edges are those of the unstrained bulk crystals in HSE06, plus any spin–orbit shift from r²SCAN in VASP, lined up by the atoms' potentials in each slab's middle, and followed to the interface along any field there.", "check_against_measurements": {"summary": "The valence offsets were compared with published measurements on 103 pairs, whatever face was measured, and the conduction offsets on 40, many of them derived from measured gaps. They were 0.91 and 0.93 eV off (root mean square). Half of the valence offsets were within 0.38 eV, but 19 missed by over 1 eV, and the worst by 3.9 eV. Sorted afterwards, those with a face that is said to be made neutral by a partly filled plane, or with a warning of a field, did no better than predicting no change, and those with a gap of over 6 eV were about 1.2 eV off. The work and the dipole are unchecked. About a fifth of the library was added after this comparison: most of its magnets, ordered alloys and semimetals, every crystal of over 24 atoms, and those with Pr, Nd or a noble gas.", "properties": {"valence offset": {"bar": "missed, with a mean error in a change of 0.92 eV, against a bar of 0.35 and 1.76 for predicting no change", "least_change_taken_as_resolved": "0.95 eV"}, "conduction offset": {"bar": "missed, with a mean error in a change of 0.70 eV, against a bar of 0.35 and 1.42 for predicting no change", "least_change_taken_as_resolved": "0.95 eV"}}}, "known_limit": "Our DFT code often warns that a k-mesh, which is shifted off Γ, lacks the crystal's symmetry. For 107 bulk crystals with that warning, the HSE06 gaps were within 0.1 eV of VASP's. Its effect on the slabs is untested.", "warnings": ["Nothing tests how far the two crystals would react in time, or whether this interface could be grown. Other faces, endings or oxygen contents can give very different values."], "caution": "Some of these results are doubtful; see the notes after them.", "substrate": {"formula": "HfO2", "space_group": "Pca2_1", "lattice_lengths_A": [5.223, 5.015, 5.037], "face": "(100)", "cells_in_the_ending": 1, "outer_planes_before_relaxing": "O, O at 0.5 Å, Hf at 1.1 Å, Hf at 1.4 Å (the cut goes through a plane of O₂, and leaves it partly filled, with O)", "on_the_relaxed_bare_face": "each element's outermost atom lies at a depth of 0.0 Å for O and 0.9 Å for Hf", "hse06_gap_eV": 6.04, "r2scan_rvv10_gap_without_spin_orbit_coupling_eV": 4.95, "spin_orbit_coupling_included": true, "bare_ionisation_energy_eV": 8.79, "bare_electron_affinity_eV": 2.75}, "film": {"formula": "AlF3", "space_group": "R-3c", "lattice_lengths_A": [4.795, 4.795, 12.48], "face": "(01-12)", "cells_in_the_ending": 1, "outer_planes_before_relaxing": "F, F₂ at 1.4 Å, Al₂ at 1.7 Å, F₂ at 2.1 Å (the cut goes through a plane of F₂, and leaves it partly filled, with F)", "on_the_relaxed_bare_face": "each element's outermost atom lies at a depth of 0.0 Å for F and 1.6 Å for Al", "note": "The lattice lengths are the unstrained crystal's, and the bare levels the strained film's.", "hse06_gap_eV": 10.75, "r2scan_rvv10_gap_without_spin_orbit_coupling_eV": 9.22, "spin_orbit_coupling_included": false, "bare_ionisation_energy_eV": 13.54, "bare_electron_affinity_eV": 2.79}, "fit": "1 cell of AlF₃(01-12) on 1 of HfO₂(100), with [2-1-10] along [010], in 25.3 Å² and 90 atoms; the film is strained by +4.6% and +0.8% in the plane and +0.5% along its normal", "values": {"valence_offset_eV": -2.92, "conduction_offset_eV": 1.79, "work_of_separation_J_per_m2": 1.72, "shortest_distance_across_A": 1.83, "interface_dipole_eV": 1.82, "alignment": "straddling (type I), with the lower conduction edge in HfO₂ and the higher valence edge in HfO₂"}, "standard_errors": {}, "definitions": {"valence_offset_eV": "The film's valence edge less the substrate's.", "conduction_offset_eV": "The film's conduction edge less the substrate's.", "work_of_separation_J_per_m2": "The energy to part the interface into two relaxed slabs, with the film still strained.", "shortest_distance_across_A": "The shortest distance between an atom of the substrate and one of the film.", "interface_dipole_eV": "How far joining raises the film's levels against the substrate's, from where a common vacuum level puts them."}, "search": ["the learned potential PET-MAD, with D3's dispersion, relaxed 32 placings, and has a work of separation of 1.68 J/m² for this one", "HfO₂ ends, before relaxing and in one cell of its face, in O, O at 0.5 Å, Hf at 1.1 Å, Hf at 1.4 Å (the cut goes through a plane of O₂, and leaves it partly filled, with O)", "AlF₃ ends, before relaxing and in one cell of its face, in F, F₂ at 1.4 Å, Al₂ at 1.7 Å, F₂ at 2.1 Å (the cut goes through a plane of F₂, and leaves it partly filled, with F)"], "other_endings": [], "bonding": "shortest distance across 1.83 Å (Al–O, the film's atom first); contacts within 1.17 times their covalent radii and 0.7 Å of both atoms' shortest: Al–O 4.0 per nm² at 1.83 Å, F–Hf 11.9 per nm² at 2.21–2.46 Å", "structure": {"cell_A": [[5.015, 0.0, 0.0], [0.0, 5.037, 0.0], [0.0, 0.0, 53.76]], "symbols": "O O Hf Hf O O O O Hf Hf O O O O Hf Hf O O O O Hf Hf O O O O Hf Hf O O O O Hf Hf O O O O Hf Hf O O F F F Al Al F F F F F F Al Al F F F F F F Al Al F F F F F F Al Al F F F F F F Al Al F F F F F F Al Al F F F", "substrate_atoms": 42, "positions_from_the_learned_potential_A": [[0.01, 3.82, 7.38], [2.46, 1.13, 7.56], [1.2, 2.53, 8.31], [3.79, 4.99, 8.49], [2.72, 3.43, 9.18], [0.08, 1.29, 9.43], [0.11, 3.79, 9.96], [2.74, 0.84, 10.3], [3.82, 2.52, 10.9], [1.18, 5.01, 11.22], [2.18, 3.27, 11.8], [4.83, 1.26, 12.22], [4.82, 3.77, 12.52], [2.15, 0.69, 13.01], [1.17, 2.52, 13.53], [3.85, 0.0, 13.87], [2.87, 3.21, 14.39], [0.2, 1.26, 14.93], [0.2, 3.78, 15.09], [2.87, 0.69, 15.62], [3.85, 2.52, 16.14], [1.17, 0.0, 16.48], [2.15, 3.21, 17.0], [4.81, 1.26, 17.54], [4.81, 3.78, 17.7], [2.15, 0.69, 18.23], [1.17, 2.52, 18.75], [3.85, 0.0, 19.09], [2.87, 3.21, 19.61], [0.19, 1.26, 20.14], [0.19, 3.79, 20.34], [2.86, 0.7, 20.87], [3.84, 2.51, 21.38], [1.16, 5.03, 21.71], [2.14, 3.21, 22.2], [4.85, 1.25, 22.73], [4.86, 3.79, 23.0], [2.16, 0.75, 23.57], [1.19, 2.5, 24.03], [3.84, 5.01, 24.3], [2.83, 3.36, 24.71], [4.81, 1.46, 25.38], [4.56, 0.66, 46.38], [2.73, 4.58, 44.9], [2.97, 2.11, 44.91], [4.17, 0.7, 44.76], [1.7, 3.23, 44.42], [0.54, 1.9, 44.38], [0.31, 4.33, 44.36], [2.15, 3.26, 42.75], [3.84, 0.74, 42.89], [0.27, 2.24, 41.37], [0.63, 4.75, 41.36], [1.7, 3.32, 41.03], [4.2, 0.8, 41.11], [3.15, 4.39, 40.77], [2.76, 1.86, 40.78], [4.64, 0.9, 39.33], [1.29, 3.41, 39.33], [2.76, 4.97, 37.87], [3.16, 2.45, 37.89], [4.21, 1.0, 37.59], [1.7, 3.51, 37.59], [0.64, 2.07, 37.29], [0.25, 4.58, 37.3], [2.13, 3.62, 35.85], [3.8, 1.09, 35.85], [0.25, 2.65, 34.4], [0.65, 0.13, 34.42], [1.7, 3.72, 34.12], [4.21, 1.19, 34.11], [3.15, 4.78, 33.82], [2.76, 2.26, 33.83], [4.64, 1.3, 32.38], [1.29, 3.81, 32.37], [2.81, 0.25, 30.96], [3.12, 2.76, 30.88], [4.21, 1.34, 30.62], [1.71, 3.87, 30.63], [0.62, 2.45, 30.32], [0.3, 4.96, 30.35], [2.16, 4.02, 28.89], [3.76, 1.31, 28.87], [0.25, 2.9, 27.65], [0.61, 0.38, 27.56], [1.61, 3.99, 27.18], [4.25, 1.53, 27.12], [3.03, 0.08, 26.63], [2.71, 2.55, 27.02], [0.62, 3.99, 25.56]], "relaxed_positions_A": [[0.01, 3.82, 7.38], [2.46, 1.13, 7.56], [1.2, 2.53, 8.31], [3.79, 4.99, 8.49], [2.72, 3.43, 9.18], [0.08, 1.29, 9.43], [0.11, 3.79, 9.96], [2.74, 0.84, 10.3], [3.82, 2.52, 10.9], [1.18, 5.01, 11.22], [2.18, 3.27, 11.8], [4.83, 1.26, 12.22], [4.82, 3.77, 12.52], [2.15, 0.69, 13.01], [1.17, 2.52, 13.53], [3.85, 0.0, 13.87], [2.87, 3.21, 14.39], [0.2, 1.26, 14.93], [0.2, 3.78, 15.09], [2.87, 0.69, 15.62], [3.85, 2.52, 16.14], [1.17, 0.0, 16.48], [2.15, 3.21, 17.0], [4.81, 1.26, 17.54], [4.81, 3.78, 17.7], [2.15, 0.69, 18.23], [1.17, 2.52, 18.75], [3.85, 0.0, 19.09], [2.87, 3.21, 19.61], [0.2, 1.26, 20.13], [0.19, 3.79, 20.33], [2.87, 0.69, 20.87], [3.85, 2.52, 21.39], [1.17, 5.03, 21.7], [2.12, 3.2, 22.18], [4.85, 1.25, 22.72], [4.85, 3.8, 22.98], [2.16, 0.74, 23.56], [1.18, 2.5, 24.02], [3.84, 5.0, 24.3], [2.83, 3.34, 24.69], [4.81, 1.46, 25.38], [4.56, 0.65, 46.37], [2.73, 4.57, 44.88], [2.97, 2.1, 44.9], [4.17, 0.7, 44.75], [1.7, 3.23, 44.41], [0.54, 1.89, 44.37], [0.31, 4.32, 44.34], [2.15, 3.26, 42.73], [3.84, 0.74, 42.88], [0.26, 2.24, 41.35], [0.63, 4.75, 41.35], [1.7, 3.31, 41.02], [4.2, 0.79, 41.1], [3.15, 4.38, 40.75], [2.75, 1.85, 40.77], [4.63, 0.9, 39.32], [1.29, 3.41, 39.31], [2.76, 4.96, 37.86], [3.16, 2.45, 37.88], [4.21, 0.99, 37.58], [1.7, 3.51, 37.57], [0.64, 2.06, 37.28], [0.25, 4.57, 37.29], [2.13, 3.62, 35.84], [3.8, 1.09, 35.84], [0.25, 2.64, 34.38], [0.65, 0.13, 34.4], [1.7, 3.71, 34.1], [4.21, 1.19, 34.1], [3.15, 4.78, 33.8], [2.75, 2.25, 33.82], [4.63, 1.3, 32.36], [1.29, 3.8, 32.36], [2.81, 0.24, 30.94], [3.12, 2.75, 30.87], [4.21, 1.33, 30.61], [1.71, 3.86, 30.62], [0.61, 2.45, 30.31], [0.3, 4.96, 30.35], [2.15, 4.01, 28.88], [3.76, 1.3, 28.86], [0.22, 2.91, 27.65], [0.61, 0.39, 27.55], [1.6, 3.98, 27.18], [4.25, 1.53, 27.12], [3.02, 0.07, 26.63], [2.69, 2.54, 27.01], [0.62, 3.99, 25.55]], "largest_force_eV_per_A": 0.02}, "notes_on_the_results": {"warnings": ["HfO₂'s bare levels, and so the dipole, are those of its partly filled plane, and may be far from a real surface's. So may the line-up, where the crystals hardly bond.", "AlF₃'s bare levels, and so the dipole, are those of its partly filled plane, and may be far from a real surface's. So may the line-up, where the crystals hardly bond."]}, "run_times": ["structure search with the learned potential PET-MAD and D3 (90 atoms): 258 s on 16 vCPUs (AMD EPYC).", "r²SCAN+rVV10 potentials and edges of a bulk crystal in our DFT code, 2 runs (8 to 12 atoms): 9 to 10 s each on 16 vCPUs (AMD EPYC, Intel Xeon).", "HSE06 band edges of a bulk crystal in our DFT code, 2 runs (8 to 12 atoms): 10 to 11 s each on 16 vCPUs (AMD EPYC, Intel Xeon).", "r²SCAN+rVV10 relaxation of a slab in our DFT code, 3 runs (42 to 90 atoms): 33 to 201 s each on 16 vCPUs (AMD EPYC).", "r²SCAN+rVV10 single point of a slab in our DFT code, 3 runs (42 to 90 atoms): 16 to 74 s each on 16 vCPUs (AMD EPYC, Intel Xeon)."]}